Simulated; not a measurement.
{"property": "nucleation of a metal on a surface: a small cluster, flat against heaped", "metal": "Cu", "atoms": 6, "substrate": "TiN(111), with a full layer of F in the places of the next N", "series": ["Cu clusters on TiN(111), with a full layer of F in the places of the next N, by the number of atoms", "Clusters of 6 atoms on TiN(111), with a full layer of F in the places of the next N, by the metal", "Clusters of 6 Cu atoms, by the substrate"], "slab": "The slab was cut from the bulk crystal, with 7 atomic layers, of which 4 are Ti. The lowest 3 are held at the bulk's places. A held layer of O covers its back. Its cell has 108 atoms. The full, ordered layer is an idealised ending.", "method": "Plane-wave PAW DFT, with a dipole correction, a 3×3 k-mesh and 0.15 eV of Gaussian smearing, from which the energies are extrapolated to none. r²SCAN+rVV10 (cutoff 570 eV) chose the structures. RPBE (510 eV) and PBEsol (510 eV) relaxed those again wherever they give a value, with no wider search. All are on r²SCAN+rVV10's lattice. In the DFT code each final energy had a search for lower electronic states with collinear spins, which doesn't try every magnetic order. There is no spin–orbit, zero-point or thermal term, and no vibrations were calculated. The free atom is in each method's lowest state, which needn't be the real atom's.", "search": "The learned potentials PET-MAD-S v1.6.0 and PET-OMat-S v1.0.0 (with D3) and a third one relaxed 490 random, grown and altered starts, and any that split or came within 4.3 Å of its periodic image was dropped. r²SCAN+rVV10 at 450 eV on a 2×2 k-mesh shifted off Γ began to relax 20 of their low structures, and went on with 8, of which 4 had the full settings. A potential also chose some of the relaxations' steps, but every structure here ends on DFT's own forces (at most 0.06 eV/Å, or 0.08 in the other relaxed methods).", "definitions": "A cluster is heaped if an atom sits on top of others, or stands over 1.2 Å above one and clearly further from the slab, so an upright one counts. Any other is called flat, and can be tilted, puckered or even three-dimensional. Either may be a saddle. One under which a bond of the slab has parted counts apart, as reacted. Reactions, alloying and defects weren't searched for. But for their difference, the energies are of the lower of flat and heaped, and a positive binding is a gain.", "known_errors": "This method missed our own marks against measurements. In r²SCAN+rVV10, dimers' binding on metals had a median error of 47% (0.09 eV; always guessing the measured median gives 34%), too strong in 6 of 14, with the right sign in 10 of 11 changes over 0.1 eV. Lone atoms' binding, nearly all on metals, had a median error of 26% (0.53 eV; always guessing the measured median gives 15%), too strong in 21 of 26, with the right sign in 48 of 62 changes over 0.1 eV. Whether the flat cluster of six is the lower gave the observed wetting in 50 of 59 pairs, and wrongly said 'wets' in 9 and 'does not wet' in 0, while guessing that metals alone are wetted gets 50. No nitride, silica or passivated face was among these. A search of twice the effort from another seed, on 25 random pairs of this sort, ended over 0.1 eV lower for 8 of 129 structures and as much higher for 1 (by at most 1.2 eV, or 11% of that one's binding against free atoms). It found 6 forms that the first hadn't, and missed 3. With a denser mesh (and a metal one layer thicker) or a wider sheet, the binding per atom of 12 clusters of four against free atoms moved by at most 0.09 eV (2%). Heaped less flat moved by at most 0.11 eV (10% of its mean size), but for one case whose new search missed the lowest heap, by 2.0 eV.", "doubts": ["Some of these results are doubtful; see the notes after them."], "energies_eV": {"heaped less flat, for the whole cluster (positive if flat is lower)": {"r²SCAN+rVV10": -0.13, "RPBE": 0.33, "PBEsol": -0.19}, "binding per atom, against lone adatoms": {"r²SCAN+rVV10": 2.01, "RPBE": 1.7, "PBEsol": 2.03}, "binding of the last atom, against a lone adatom": {"r²SCAN+rVV10": 2.84, "RPBE": 2.57, "PBEsol": 2.93}, "energy per atom over the bulk metal": {"r²SCAN+rVV10": 1.92, "RPBE": 1.34, "PBEsol": 1.89}, "binding per atom, against free atoms": {"r²SCAN+rVV10": 2.22, "RPBE": 1.7, "PBEsol": 2.19}, "binding against two clusters, of 4 and 2 atoms": {"r²SCAN+rVV10": 2.98, "RPBE": 2.46, "PBEsol": 2.94}, "binding against two clusters, of 3 and 3 atoms": {"r²SCAN+rVV10": 3.24, "RPBE": 2.98, "PBEsol": 3.43}}, "agreement_on_the_sign": {"heaped less flat, for the whole cluster (positive if flat is lower)": "the methods disagree", "binding per atom, against lone adatoms": "all 3 methods agree"}, "structures_in_r²SCAN+rVV10": {"surface_cell_ang": [[10.35, 0.0], [-5.17, 8.96]], "flat": {"shape": "planar", "raised_atoms": 0, "distances_between_neighbours_ang": [2.3, 2.3, 2.3, 2.3, 2.3, 2.3, 2.36, 2.36, 2.36], "each_atom's_nearest_in_the_slab_ang": ["F 2.84", "F 2.84", "F 2.68", "F 2.85", "F 2.80", "F 2.76"], "heights_over_the_clean_slab's_highest_atom_but_H_ang": [2.8, 2.8, 2.57, 2.8, 2.69, 2.65], "largest_move_of_a_slab_atom_but_H_ang": 0.03, "bader_charge_e": 0.2, "atoms'_Hirshfeld_moments_muB": [0.0, 0.0, 0.0, 0.0, 0.0, 0.0], "moment_of_the_cell_muB": 0.0, "work_function_eV": 4.66, "binding_within_the_cluster_lifted_off_and_frozen_eV": 12.36, "binding_of_that_frozen_cluster_to_the_slab_eV": 0.83, "distance_to_its_periodic_image_ang": 6.3, "atoms_from_its_middle_ang": ["Cu 0.67 1.18 0.08", "Cu 0.69 -1.17 0.08", "Cu -1.33 2.29 -0.15", "Cu -1.36 0.00 0.09", "Cu -1.32 -2.30 -0.03", "Cu 2.65 0.01 -0.07"], "nearest_slab_atoms_ang": ["F -1.73 3.00 -2.70", "F 3.49 -0.01 -2.70", "F -1.72 -3.02 -2.70", "F 0.89 -1.52 -2.73", "F 0.89 1.49 -2.73", "F -1.72 -0.01 -2.74"]}, "heaped": {"shape": "three-dimensional", "raised_atoms": 3, "distances_between_neighbours_ang": [2.27, 2.35, 2.35, 2.35, 2.35, 2.35, 2.37, 2.38, 2.39, 2.39, 2.46, 2.46], "each_atom's_nearest_in_the_slab_ang": ["F 4.28", "F 3.38", "F 2.57", "F 2.04", "F 2.56", "F 3.34"], "heights_over_the_clean_slab's_highest_atom_but_H_ang": [4.15, 3.26, 2.57, 2.02, 2.56, 3.23], "largest_move_of_a_slab_atom_but_H_ang": 0.08, "bader_charge_e": 0.32, "atoms'_Hirshfeld_moments_muB": [0.0, 0.0, 0.0, 0.0, 0.0, 0.0], "moment_of_the_cell_muB": 0.0, "work_function_eV": 4.16, "binding_within_the_cluster_lifted_off_and_frozen_eV": 12.32, "binding_of_that_frozen_cluster_to_the_slab_eV": 1.0, "distance_to_its_periodic_image_ang": 6.6, "atoms_from_its_middle_ang": ["Cu -0.01 0.04 1.19", "Cu -2.16 -0.25 0.29", "Cu -0.38 -1.70 -0.39", "Cu -0.41 0.70 -0.94", "Cu 1.65 -0.53 -0.41", "Cu 1.31 1.74 0.26"], "nearest_slab_atoms_ang": ["F -0.52 0.88 -2.98", "F 2.12 -0.61 -2.92", "F -0.54 -2.15 -2.92", "F 2.09 2.34 -2.93", "F -3.09 -0.65 -2.93"]}}, "lone_adatom": {"binding_against_the_free_atom_eV": {"r²SCAN+rVV10": 0.21, "RPBE": 0.01, "PBEsol": 0.16}, "in_r²SCAN+rVV10": {"each_atom's_nearest_in_the_slab_ang": ["F 2.33"], "heights_over_the_clean_slab's_highest_atom_but_H_ang": [2.16], "largest_move_of_a_slab_atom_but_H_ang": 0.04, "bader_charge_e": 0.1, "atoms'_Hirshfeld_moments_muB": [0.8], "moment_of_the_cell_muB": 1.0, "work_function_eV": 4.58}, "note": "It was searched both with and without a starting spin. PBEsol took the other search's structure, which is lower there."}, "free_atom's_unpaired_electrons": {"r²SCAN+rVV10": 1.0, "RPBE": 1.0, "PBEsol": 1.0}, "bulk_metal_cohesive_energy_eV": {"r²SCAN+rVV10": 4.14, "RPBE": 3.04, "PBEsol": 4.08}, "clean_slab_in_r²SCAN+rVV10": {"work_function_eV": 4.28}, "other_runs": "Those of the lone adatom, the clean slab and the other references are in this pair's record of two atoms, and each smaller cluster's in its own.", "notes_on_the_results": {"doubts": ["The lone adatom is only metastable. A separate search found one that stretches or opens a bond of the surface, and is more strongly bound by 0.30 eV in r²SCAN+rVV10 (58% of its binding).", "The program questioned the state or energy of the flat cluster of 5 in RPBE (unconfirmed_state)."]}, "run_times": ["relaxations with a learned potential, and not DFT, 5 runs (114 atoms): 2 to 29 s each on one shared H100.", "search for a cluster's structures on the learned potential PET-MAD-S v1.6.0 (114 atoms): 523 s on 8 vCPUs (AMD EPYC).", "search for a cluster's structures on the learned potential PET-OMat-S v1.0.0 (114 atoms): 374 s on 8 vCPUs (AMD EPYC).", "r²SCAN+rVV10 points of a first look at a cluster, in the DFT code, 7 runs (114 atoms): 82 to 213 s each on 8 vCPUs (AMD EPYC, Intel Xeon).", "r²SCAN+rVV10 points of a first look at a cluster (first steps chosen on PET-MAD-S v1.6.0, corrected to them), in the DFT code, 7 runs (114 atoms): 90 to 215 s each on 8 vCPUs (AMD EPYC, Intel Xeon).", "r²SCAN+rVV10 points of a first look at a cluster (first steps chosen on PET-OMat-S v1.0.0, corrected to them), in the DFT code, 6 runs (114 atoms): 82 to 188 s each on 8 vCPUs (AMD EPYC, Intel Xeon).", "r²SCAN+rVV10 points that relax a cluster (first steps chosen on PET-MAD-S v1.6.0, corrected to them), in the DFT code, 3 runs (114 atoms): 151 to 200 s each on 8 vCPUs (AMD EPYC, Intel Xeon).", "r²SCAN+rVV10 points that relax a cluster, in the DFT code (114 atoms): 431 s on 8 vCPUs (Intel Xeon).", "r²SCAN+rVV10 points that relax a cluster (first steps chosen on PET-OMat-S v1.0.0, corrected to them), in the DFT code (114 atoms): 86 s on 8 vCPUs (AMD EPYC).", "r²SCAN+rVV10 points that relax a cluster, with the search for lower states (first steps chosen on PET-MAD-S v1.6.0, corrected to them), in the DFT code, 3 runs (114 atoms): 588 to 915 s each on 32 vCPUs (AMD EPYC).", "r²SCAN+rVV10 points that relax a cluster, with the search for lower states, in the DFT code (114 atoms): 838 s on 32 vCPUs (AMD EPYC).", "RPBE points that relax a cluster, with the search for lower states (first steps chosen on PET-MAD-S v1.6.0, corrected to them), in the DFT code (114 atoms): 341 s on 32 vCPUs (AMD EPYC).", "PBEsol points that relax a cluster, with the search for lower states (first steps chosen on PET-MAD-S v1.6.0, corrected to them), in the DFT code (114 atoms): 458 s on 32 vCPUs (Intel Xeon).", "r²SCAN+rVV10 single points of a cluster lifted off its slab, with the search for lower states, in the DFT code, 2 runs (6 atoms): 64 to 816 s each on 8 vCPUs (AMD EPYC, Intel Xeon).", "RPBE points that relax a cluster, with the search for lower states, in the DFT code (114 atoms): 332 s on 32 vCPUs (AMD EPYC).", "PBEsol points that relax a cluster, with the search for lower states, in the DFT code (114 atoms): 292 s on 32 vCPUs (AMD EPYC)."]}